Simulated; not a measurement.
{"material": "Fm-3m Pd(111) on I4₁/a NbO₂(101)", "family": "metals on semiconductors and insulators", "design": {"substrate": "NbO2", "film": "Pd", "fit": 1}, "method": "One abrupt interface between two stoichiometric slabs in vacuum, at 0 K, with the film strained to the substrate. Indices are on the axes of each space group's standard setting. Each crystal was relaxed beforehand in r²SCAN+rVV10 in VASP. The learned potential PET-MAD ranked its faces and endings, and with D3 chose the arrangement, and but for magnetic metals and some other magnets set the film's thinning and inner displacements and each slab's far face, which DFT holds as they are. r²SCAN+rVV10 in our DFT code (PAW, 480 eV, dipole correction) relaxed up to 6 Å on each side of the interface, and the same atoms of each slab alone, for up to three pairs of endings. The values are those of the pair with the highest work of separation less the cost of its two cuts, which is the potential's less what the bare slabs gain in DFT. Band edges are those of the unstrained bulk crystals in HSE06, plus any spin–orbit shift from r²SCAN in VASP, lined up by the atoms' potentials in each slab's middle, and followed to the interface along any field there.", "check_against_measurements": {"summary": "The barriers were compared with published measurements on 249 pairs, whatever face was measured and with a pair's two barriers related by its measured gap, and were 0.45 eV off for electrons and 0.53 for holes (root mean square), with the largest misses on wide gaps. Their differences between two substrates under one metal beat predicting none, though for electrons only narrowly without the gaps of over 5 eV, but those between two metals on one substrate didn't: they were 0.44 eV off against 0.38, though 70% of those measured at 0.2 eV or more had the right sign. The works were compared with those of 62 pairs, mostly from liquid drops on ceramics or glass and then raised by 28% (the median by which the solid metals' calculated surface energies exceed their liquids' measured surface tensions), and were 0.76 J/m² too high on average, most of all on nitrides, SiC and diamond, and their differences were worse than predicting none (1.04 against 0.54 J/m²). The dipole is unchecked. Where two metals' barriers were calculated to differ by 0.65 eV or more, the measured difference was typically a third of that, so a ranking of metals is the calculation's, and may not hold in real contacts. The 25 electron barriers that were calculated at 0.6 eV or less, with 1.5 eV or more for holes, were 0.5 eV too low on average. About a fifth of the library was added after this comparison: most of its magnets, ordered alloys and semimetals, every crystal of over 24 atoms, and those with Pr, Nd or a noble gas. Eleven electron barriers with those metals, seven of them Cr's, were then 0.77 eV off, or 0.43 without Cr on BN, which was 2.2 eV too low. Three more were stopped unfinished.", "properties": {"electron barrier": {"bar": "missed, with an error in a change of substrate of 0.63 eV, against a bar of 0.40 and 1.31 for predicting no change", "least_change_taken_as_resolved": "0.65 eV"}, "hole barrier": {"bar": "missed, with an error in a change of substrate of 0.80 eV, against a bar of 0.40 and 1.71 for predicting no change", "least_change_taken_as_resolved": "0.8 eV"}}, "failed": {"a barrier's change between two metals on one substrate": "an error of 0.44 eV, against a bar of 0.40 and 0.38 for predicting no change", "work of separation": "an error in a change of 1.04 J/m², against a bar of 0.45 and 0.54 for predicting no change"}}, "known_limit": "Against measurements of liquid metals on crystals with a gap, this method's works of separation did worse than predicting no change. They are those of ideal, clean faces, and can be many times the measured ones, above all on diamond, SiC and nitrides. Our DFT code often warns that a k-mesh, which is shifted off Γ, lacks the crystal's symmetry. For 107 bulk crystals with that warning, the HSE06 gaps were within 0.1 eV of VASP's. Its effect on the slabs is untested.", "warnings": ["Only those faces of NbO₂ that have small cells were tried, so it may have one of lower energy.", "Nothing tests how far the two crystals would react in time, or whether this interface could be grown. Other faces, endings or oxygen contents can give very different values."], "caution": "Some of these results are doubtful; see the notes after them.", "substrate": {"formula": "NbO2", "space_group": "I4_1/a", "lattice_lengths_A": [13.685, 13.685, 5.986], "face": "(101)", "cells_in_the_ending": 1, "outer_planes_before_relaxing": "O₂, Nb₂O₄ at 0.8 Å, Nb₂ at 1.0 Å, O₄ at 1.5 Å (the cut goes through a plane of O₃, and leaves it partly filled, with O₂)", "on_the_relaxed_bare_face": "each element's outermost atom lies at a depth of 0.0 Å for O and 1.2 Å for Nb", "hse06_gap_eV": 1.52, "r2scan_rvv10_gap_without_spin_orbit_coupling_eV": 0.72, "spin_orbit_coupling_included": true, "bare_ionisation_energy_eV": 4.75, "bare_electron_affinity_eV": 3.23}, "film": {"formula": "Pd", "space_group": "Fm-3m", "lattice_lengths_A": [3.897, 3.897, 3.897], "face": "(111)", "cells_in_the_ending": 1, "outer_planes_before_relaxing": "Pd, Pd at 2.3 Å", "note": "The lattice lengths are the unstrained crystal's, and the bare levels the strained film's.", "bare_work_function_eV": 5.22}, "fit": "15 cells of Pd(111) on 1 of NbO₂(101), with [4-3-1] along [1-1-1], in 102.2 Å² and 330 atoms; the film is strained by +4.3% and −0.7% in the plane and −1.4% along its normal", "values": {"electron_barrier_eV": 0.34, "hole_barrier_eV": 1.18, "work_of_separation_J_per_m2": 1.99, "shortest_distance_across_A": 2.11, "interface_dipole_eV": 1.65}, "standard_errors": {"electron_barrier_eV": 0.2, "hole_barrier_eV": 0.2, "interface_dipole_eV": 0.2}, "definitions": {"electron_barrier_eV": "The substrate's conduction edge less the Fermi level.", "hole_barrier_eV": "The Fermi level less the substrate's valence edge.", "work_of_separation_J_per_m2": "The energy to part the interface into two relaxed slabs, with the film still strained.", "shortest_distance_across_A": "The shortest distance between an atom of the substrate and one of the film.", "interface_dipole_eV": "How far joining raises the film's levels against the substrate's, from where a common vacuum level puts them.", "standard_errors": "Rough allowances for tied endings, a field in a slab, charge in r²SCAN's bands or a semimetal's gap on the k-mesh. They aren't statistical, and leave out the method's own error."}, "search": ["the learned potential PET-MAD, with D3's dispersion, relaxed 32 placings, and has a work of separation of 1.92 J/m² for this one", "NbO₂ ends, before relaxing and in one cell of its face, in O₂, Nb₂O₄ at 0.8 Å, Nb₂ at 1.0 Å, O₄ at 1.5 Å (the cut goes through a plane of O₃, and leaves it partly filled, with O₂)"], "other_endings": [], "bonding": "shortest distance across 2.11 Å (Pd–O, the film's atom first); contacts within 1.17 times their covalent radii and 0.7 Å of both atoms' shortest: Pd–O 3.9 per nm² at 2.11–2.38 Å, Pd–Nb 15.7 per nm² at 2.36–3.20 Å", "structure": {"cell_A": [[10.129, 0.0, 0.0], [0.884, 10.091, 0.0], [0.0, 0.0, 53.76]], "symbols": "O O Nb O O O O Nb Nb Nb O O O O Nb O O O O Nb Nb Nb O O O O Nb Nb Nb O O O O Nb O O O O Nb Nb Nb O O O O Nb O O O O Nb O O O O Nb Nb Nb O O O O Nb O O O O Nb Nb Nb O O O O Nb Nb Nb O O O O Nb O O O O Nb Nb Nb O O O O Nb O O O O Nb O O O O Nb Nb Nb O O O O Nb O O O O Nb Nb Nb O O O O Nb Nb Nb O O O O Nb O O O O Nb Nb Nb O O O O Nb O O O O Nb O O O O Nb Nb Nb O O O O Nb O O O O Nb Nb Nb O O O O Nb Nb Nb O O O O Nb O O O O Nb Nb Nb O O O O Nb O O O O Nb O O O O Nb Nb Nb O O O O Nb O O O O Nb Nb Nb O O O O Nb Nb Nb O O O O Nb O O O O Nb Nb Nb O O O O Nb O O Pd Pd Pd Pd Pd Pd Pd Pd Pd Pd Pd Pd Pd Pd Pd Pd Pd Pd Pd Pd Pd Pd Pd Pd Pd Pd Pd Pd Pd Pd Pd Pd Pd Pd Pd Pd Pd Pd Pd Pd Pd Pd Pd Pd Pd Pd Pd Pd Pd Pd Pd Pd Pd Pd Pd Pd Pd Pd Pd Pd Pd Pd Pd Pd Pd Pd Pd Pd Pd Pd Pd Pd Pd Pd Pd Pd Pd Pd Pd Pd Pd Pd Pd Pd Pd Pd Pd Pd Pd Pd", "substrate_atoms": 240, "positions_from_the_learned_potential_A": [[6.45, 8.14, 6.86], [0.94, 3.19, 6.87], [2.05, 4.2, 7.95], [6.2, 5.37, 7.57], [8.22, 3.2, 7.57], [0.71, 0.34, 7.56], [3.57, 8.2, 7.56], [7.59, 9.23, 7.84], [9.63, 1.87, 7.81], [5.02, 6.9, 7.82], [0.81, 7.72, 8.36], [5.43, 2.7, 8.35], [8.15, 0.49, 8.04], [3.5, 5.51, 8.1], [6.8, 3.91, 8.64], [8.26, 7.81, 8.95], [5.3, 0.01, 8.79], [2.73, 2.77, 8.99], [0.69, 5.03, 8.98], [2.17, 8.96, 8.6], [4.08, 1.42, 9.28], [9.59, 6.47, 9.34], [10.16, 2.32, 9.64], [5.5, 7.43, 9.65], [2.61, 0.04, 9.74], [8.08, 5.12, 9.77], [8.61, 1.06, 10.16], [4.17, 5.98, 10.19], [6.91, 8.74, 10.33], [7.34, 2.48, 10.3], [5.44, 4.58, 10.33], [2.69, 7.57, 10.36], [0.85, 9.59, 10.36], [1.38, 3.6, 10.54], [4.71, 1.99, 11.02], [10.17, 7.03, 11.13], [2.69, 4.85, 11.2], [8.25, 9.83, 11.23], [3.31, 0.56, 11.59], [8.63, 5.79, 11.62], [1.5, 8.33, 11.65], [5.5, 9.2, 11.77], [7.3, 7.23, 11.7], [9.99, 4.25, 11.79], [1.92, 2.04, 11.78], [6.03, 3.2, 11.95], [4.57, 6.53, 12.19], [9.2, 1.44, 12.19], [7.37, 4.43, 12.55], [2.74, 9.46, 12.58], [0.4, 2.7, 12.91], [4.51, 3.9, 13.05], [6.58, 1.63, 13.06], [10.12, 8.79, 13.09], [1.84, 6.77, 13.1], [5.82, 7.66, 13.19], [7.89, 0.07, 13.25], [3.07, 5.31, 13.27], [9.22, 6.12, 13.66], [3.71, 1.07, 13.67], [7.26, 8.97, 13.82], [1.72, 3.9, 13.91], [5.05, 2.31, 14.27], [6.58, 6.26, 14.42], [4.5, 8.53, 14.44], [0.94, 1.35, 14.47], [9.22, 3.36, 14.48], [10.45, 7.25, 14.59], [3.07, 9.98, 14.62], [7.87, 4.72, 14.65], [8.46, 0.78, 15.04], [3.8, 5.79, 15.16], [1.75, 8.57, 15.18], [6.33, 3.49, 15.3], [7.8, 9.65, 15.69], [2.47, 4.38, 15.71], [5.23, 7.11, 15.74], [5.57, 0.91, 15.86], [3.72, 2.92, 15.86], [1.04, 5.83, 15.9], [9.09, 8.1, 15.92], [9.74, 1.97, 16.07], [2.94, 0.38, 16.42], [8.42, 5.39, 16.52], [0.96, 3.2, 16.66], [6.46, 8.24, 16.68], [2.47, 9.05, 17.06], [6.9, 4.21, 17.09], [9.86, 6.7, 17.14], [3.71, 7.59, 17.23], [5.56, 5.58, 17.24], [8.21, 2.65, 17.27], [0.15, 0.37, 17.28], [4.26, 1.57, 17.42], [2.8, 4.9, 17.75], [8.3, 9.93, 17.78], [5.61, 2.81, 18.04], [0.97, 7.84, 18.07], [8.76, 1.08, 18.39], [2.74, 2.28, 18.54], [4.81, 0.01, 18.55], [8.35, 7.17, 18.58], [10.2, 5.15, 18.59], [4.05, 6.04, 18.68], [7.0, 8.54, 18.73], [1.3, 3.69, 18.76], [7.45, 4.5, 19.14], [2.82, 9.54, 19.16], [5.49, 7.35, 19.3], [10.08, 2.28, 19.4], [3.28, 0.68, 19.75], [4.82, 4.64, 19.9], [2.74, 6.91, 19.92], [10.19, 9.82, 19.95], [7.45, 1.74, 19.96], [8.68, 5.63, 20.08], [1.31, 8.36, 20.11], [6.11, 3.1, 20.13], [7.58, 9.25, 20.52], [2.03, 4.17, 20.64], [10.11, 6.95, 20.66], [4.56, 1.87, 20.78], [6.03, 8.03, 21.17], [0.7, 2.76, 21.19], [3.46, 5.49, 21.23], [4.69, 9.38, 21.34], [1.95, 1.3, 21.35], [9.4, 4.21, 21.38], [7.32, 6.48, 21.4], [7.97, 0.35, 21.55], [2.06, 8.85, 21.91], [6.65, 3.77, 22.0], [9.32, 1.58, 22.15], [4.69, 6.62, 22.16], [0.7, 7.43, 22.54], [5.13, 2.59, 22.57], [8.09, 5.08, 22.63], [1.94, 5.97, 22.72], [3.79, 3.95, 22.72], [6.44, 1.03, 22.75], [9.4, 8.84, 22.77], [3.37, 10.04, 22.91], [1.04, 3.28, 23.24], [6.53, 8.31, 23.26], [3.84, 1.19, 23.52], [9.34, 6.22, 23.55], [7.88, 9.55, 23.88], [0.97, 0.66, 24.02], [3.93, 8.48, 24.03], [6.58, 5.55, 24.06], [8.43, 3.53, 24.07], [2.28, 4.42, 24.16], [5.24, 6.92, 24.22], [9.67, 2.07, 24.24], [5.68, 2.88, 24.62], [1.05, 7.92, 24.64], [3.72, 5.73, 24.79], [8.31, 0.66, 24.88], [2.4, 9.15, 25.23], [3.05, 3.02, 25.39], [0.97, 5.29, 25.4], [8.42, 8.2, 25.44], [5.69, 0.12, 25.44], [6.91, 4.01, 25.56], [9.67, 6.74, 25.59], [4.34, 1.48, 25.61], [5.81, 7.63, 26.01], [0.26, 2.55, 26.13], [8.34, 5.33, 26.14], [2.79, 0.25, 26.26], [4.26, 6.41, 26.66], [9.07, 1.14, 26.68], [1.69, 3.87, 26.71], [2.92, 7.76, 26.83], [1.07, 9.77, 26.83], [7.64, 2.59, 26.87], [5.56, 4.86, 26.88], [7.09, 8.82, 27.04], [10.42, 7.23, 27.39], [4.88, 2.15, 27.48], [8.43, 10.05, 27.63], [2.92, 5.0, 27.65], [9.07, 5.81, 28.03], [3.37, 0.96, 28.05], [6.32, 3.46, 28.11], [10.3, 4.35, 28.2], [2.02, 2.33, 28.21], [5.56, 9.5, 28.24], [7.63, 7.22, 28.25], [1.61, 8.42, 28.39], [9.36, 1.64, 28.71], [4.78, 6.67, 28.76], [2.94, 9.72, 29.05], [7.59, 4.59, 29.09], [6.1, 7.91, 29.33], [10.21, 9.12, 29.53], [2.19, 6.87, 29.53], [4.85, 3.91, 29.59], [6.62, 1.93, 29.61], [0.49, 2.77, 29.59], [3.43, 5.31, 29.75], [7.87, 0.39, 29.78], [3.88, 1.32, 30.14], [9.52, 6.33, 30.14], [1.94, 4.07, 30.31], [7.38, 9.1, 30.41], [0.84, 7.72, 30.85], [1.11, 1.5, 30.87], [9.44, 3.53, 30.85], [6.69, 6.55, 30.9], [4.78, 8.59, 30.91], [5.4, 2.66, 31.11], [8.11, 5.26, 30.91], [2.75, 0.02, 30.94], [4.05, 5.94, 31.54], [8.59, 0.95, 31.56], [6.76, 3.87, 31.7], [2.09, 8.91, 31.7], [2.46, 4.68, 32.16], [8.05, 9.62, 32.21], [9.97, 2.12, 32.57], [1.2, 6.13, 32.34], [9.41, 8.2, 32.31], [5.75, 1.09, 32.27], [3.9, 3.14, 32.31], [5.35, 7.18, 32.54], [8.61, 5.54, 32.78], [3.05, 0.5, 32.8], [6.68, 8.44, 32.97], [1.2, 3.37, 32.91], [7.24, 4.29, 33.88], [2.62, 9.31, 33.89], [4.42, 1.69, 33.88], [8.57, 2.89, 33.5], [0.41, 0.68, 33.59], [3.93, 7.88, 33.55], [5.94, 5.75, 33.57], [9.89, 6.81, 33.81], [1.22, 8.05, 34.09], [5.84, 2.99, 34.04], [3.69, 1.42, 46.9], [5.27, 1.01, 44.69], [6.85, 0.6, 42.51], [3.85, 1.57, 40.36], [5.42, 1.11, 38.13], [4.19, 0.04, 35.78], [6.45, 2.09, 46.9], [8.03, 1.69, 44.69], [9.61, 1.28, 42.51], [6.59, 2.22, 40.33], [8.13, 1.72, 38.12], [6.89, 0.66, 35.73], [9.21, 2.76, 46.9], [0.66, 2.36, 44.69], [2.24, 1.95, 42.51], [9.33, 2.86, 40.31], [0.77, 2.43, 38.04], [9.71, 1.31, 35.85], [1.84, 3.43, 46.9], [3.42, 3.03, 44.69], [5.0, 2.62, 42.51], [1.94, 3.54, 40.29], [3.53, 3.17, 38.12], [2.46, 2.1, 35.7], [4.6, 4.11, 46.9], [6.18, 3.7, 44.69], [7.76, 3.3, 42.51], [4.73, 4.24, 40.32], [6.34, 3.87, 38.2], [5.12, 2.79, 36.08], [7.36, 4.78, 46.9], [8.94, 4.38, 44.69], [0.39, 3.97, 42.51], [7.53, 4.93, 40.34], [9.13, 4.51, 38.15], [7.95, 3.37, 36.08], [10.12, 5.45, 46.9], [1.57, 5.05, 44.69], [3.15, 4.64, 42.51], [10.27, 5.59, 40.32], [1.68, 5.14, 38.05], [0.54, 4.06, 35.75], [2.75, 6.12, 46.9], [4.33, 5.72, 44.69], [5.91, 5.31, 42.51], [2.86, 6.22, 40.32], [4.41, 5.83, 38.09], [3.25, 4.74, 35.76], [5.51, 6.8, 46.9], [7.09, 6.39, 44.69], [8.67, 5.99, 42.51], [5.62, 6.91, 40.31], [7.21, 6.53, 38.1], [6.0, 5.47, 35.92], [8.27, 7.47, 46.9], [9.85, 7.07, 44.69], [1.3, 6.66, 42.51], [8.4, 7.6, 40.3], [9.96, 7.18, 38.1], [8.69, 5.99, 35.83], [0.9, 8.14, 46.9], [2.48, 7.74, 44.69], [4.06, 7.33, 42.51], [1.03, 8.26, 40.34], [2.58, 7.82, 38.17], [1.38, 6.66, 35.87], [3.66, 8.82, 46.9], [5.24, 8.41, 44.69], [6.82, 8.0, 42.51], [3.8, 8.94, 40.33], [5.34, 8.51, 38.07], [4.11, 7.47, 35.86], [6.42, 9.49, 46.9], [8.0, 9.09, 44.69], [9.58, 8.68, 42.51], [6.54, 9.59, 40.3], [8.08, 9.16, 38.02], [6.9, 8.12, 35.74], [8.29, 0.07, 46.9], [10.76, 9.76, 44.69], [2.21, 9.35, 42.51], [8.39, 0.16, 40.33], [10.8, 9.82, 38.16], [9.55, 8.7, 35.74], [0.93, 0.74, 46.9], [2.51, 0.34, 44.69], [4.97, 10.02, 42.51], [1.05, 0.86, 40.31], [2.74, 0.55, 38.21], [2.39, 9.6, 36.23]], "relaxed_positions_A": [[6.45, 8.14, 6.86], [0.94, 3.19, 6.87], [2.05, 4.2, 7.95], [6.2, 5.37, 7.57], [8.22, 3.2, 7.57], [0.71, 0.34, 7.56], [3.57, 8.2, 7.56], [7.59, 9.23, 7.84], [9.63, 1.87, 7.81], [5.02, 6.9, 7.82], [0.81, 7.72, 8.36], [5.43, 2.7, 8.35], [8.15, 0.49, 8.04], [3.5, 5.51, 8.1], [6.8, 3.91, 8.64], [8.26, 7.81, 8.95], [5.3, 0.01, 8.79], [2.73, 2.77, 8.99], [0.69, 5.03, 8.98], [2.17, 8.96, 8.6], [4.08, 1.42, 9.28], [9.59, 6.47, 9.34], [10.16, 2.32, 9.64], [5.5, 7.43, 9.65], [2.61, 0.04, 9.74], [8.08, 5.12, 9.77], [8.61, 1.06, 10.16], [4.17, 5.98, 10.19], [6.91, 8.74, 10.33], [7.34, 2.48, 10.3], [5.44, 4.58, 10.33], [2.69, 7.57, 10.36], [0.85, 9.59, 10.36], [1.38, 3.6, 10.54], [4.71, 1.99, 11.02], [10.17, 7.03, 11.13], [2.69, 4.85, 11.2], [8.25, 9.83, 11.23], [3.31, 0.56, 11.59], [8.63, 5.79, 11.62], [1.5, 8.33, 11.65], [5.5, 9.2, 11.77], [7.3, 7.23, 11.7], [9.99, 4.25, 11.79], [1.92, 2.04, 11.78], [6.03, 3.2, 11.95], [4.57, 6.53, 12.19], [9.2, 1.44, 12.19], [7.37, 4.43, 12.55], [2.74, 9.46, 12.58], [0.4, 2.7, 12.91], [4.51, 3.9, 13.05], [6.58, 1.63, 13.06], [10.12, 8.79, 13.09], [1.84, 6.77, 13.1], [5.82, 7.66, 13.19], [7.89, 0.07, 13.25], [3.07, 5.31, 13.27], [9.22, 6.12, 13.66], [3.71, 1.07, 13.67], [7.26, 8.97, 13.82], [1.72, 3.9, 13.91], [5.05, 2.31, 14.27], [6.58, 6.26, 14.42], [4.5, 8.53, 14.44], [0.94, 1.35, 14.47], [9.22, 3.36, 14.48], [10.45, 7.25, 14.59], [3.07, 9.98, 14.62], [7.87, 4.72, 14.65], [8.46, 0.78, 15.04], [3.8, 5.79, 15.16], [1.75, 8.57, 15.18], [6.33, 3.49, 15.3], [7.8, 9.65, 15.69], [2.47, 4.38, 15.71], [5.23, 7.11, 15.74], [5.57, 0.91, 15.86], [3.72, 2.92, 15.86], [1.04, 5.83, 15.9], [9.09, 8.1, 15.92], [9.74, 1.97, 16.07], [2.94, 0.38, 16.42], [8.42, 5.39, 16.52], [0.96, 3.2, 16.66], [6.46, 8.24, 16.68], [2.47, 9.05, 17.06], [6.9, 4.21, 17.09], [9.86, 6.7, 17.14], [3.71, 7.59, 17.23], [5.56, 5.58, 17.24], [8.21, 2.65, 17.27], [0.15, 0.37, 17.28], [4.26, 1.57, 17.42], [2.8, 4.9, 17.75], [8.3, 9.93, 17.78], [5.61, 2.81, 18.04], [0.97, 7.84, 18.07], [8.76, 1.08, 18.39], [2.74, 2.28, 18.54], [4.81, 0.01, 18.55], [8.35, 7.17, 18.58], [10.2, 5.15, 18.59], [4.05, 6.04, 18.68], [7.0, 8.54, 18.73], [1.3, 3.69, 18.76], [7.45, 4.5, 19.14], [2.82, 9.54, 19.16], [5.49, 7.35, 19.3], [10.08, 2.28, 19.4], [3.28, 0.68, 19.75], [4.82, 4.64, 19.9], [2.74, 6.91, 19.92], [10.19, 9.82, 19.95], [7.45, 1.74, 19.96], [8.68, 5.63, 20.08], [1.31, 8.36, 20.11], [6.11, 3.1, 20.13], [7.58, 9.25, 20.52], [2.03, 4.17, 20.64], [10.11, 6.95, 20.66], [4.56, 1.87, 20.78], [6.03, 8.03, 21.17], [0.7, 2.76, 21.19], [3.46, 5.49, 21.23], [4.69, 9.38, 21.34], [1.95, 1.3, 21.35], [9.4, 4.21, 21.38], [7.32, 6.48, 21.4], [7.97, 0.35, 21.55], [2.06, 8.85, 21.91], [6.65, 3.77, 22.0], [9.32, 1.58, 22.15], [4.69, 6.62, 22.16], [0.7, 7.43, 22.54], [5.13, 2.59, 22.57], [8.09, 5.08, 22.63], [1.94, 5.97, 22.72], [3.79, 3.95, 22.72], [6.44, 1.03, 22.75], [9.4, 8.84, 22.77], [3.37, 10.04, 22.91], [1.04, 3.28, 23.24], [6.53, 8.31, 23.26], [3.84, 1.19, 23.52], [9.34, 6.22, 23.55], [7.88, 9.55, 23.88], [0.97, 0.66, 24.02], [3.93, 8.48, 24.03], [6.58, 5.55, 24.06], [8.43, 3.53, 24.07], [2.28, 4.42, 24.16], [5.24, 6.92, 24.22], [9.67, 2.07, 24.24], [5.68, 2.88, 24.62], [1.05, 7.92, 24.64], [3.72, 5.73, 24.79], [8.31, 0.66, 24.88], [2.4, 9.15, 25.23], [3.05, 3.02, 25.39], [0.97, 5.29, 25.4], [8.42, 8.2, 25.44], [5.69, 0.12, 25.44], [6.91, 4.01, 25.56], [9.67, 6.74, 25.59], [4.34, 1.48, 25.61], [5.81, 7.63, 26.01], [0.26, 2.55, 26.13], [8.34, 5.33, 26.14], [2.79, 0.25, 26.26], [4.26, 6.41, 26.66], [9.07, 1.14, 26.68], [1.69, 3.87, 26.71], [2.92, 7.76, 26.83], [1.07, 9.77, 26.83], [7.64, 2.59, 26.87], [5.56, 4.86, 26.88], [7.09, 8.82, 27.04], [10.42, 7.23, 27.39], [4.88, 2.15, 27.48], [8.43, 10.05, 27.63], [2.92, 5.0, 27.65], [9.07, 5.81, 28.03], [3.37, 0.96, 28.05], [6.32, 3.46, 28.11], [10.3, 4.35, 28.2], [2.02, 2.33, 28.21], [5.56, 9.5, 28.24], [7.63, 7.22, 28.25], [1.61, 8.42, 28.39], [9.38, 1.62, 28.75], [4.74, 6.67, 28.75], [2.93, 9.71, 29.0], [7.62, 4.6, 29.02], [6.12, 7.93, 29.36], [10.26, 9.11, 29.54], [2.16, 6.91, 29.55], [4.84, 3.96, 29.57], [6.69, 1.94, 29.58], [0.56, 2.85, 29.56], [3.43, 5.29, 29.75], [7.89, 0.42, 29.79], [3.93, 1.33, 30.16], [9.5, 6.33, 30.13], [2.03, 4.16, 30.2], [7.52, 9.23, 30.18], [0.71, 7.62, 30.92], [1.12, 1.52, 30.84], [9.43, 3.52, 30.83], [6.66, 6.55, 30.85], [4.79, 8.59, 30.86], [5.28, 2.5, 31.12], [8.02, 5.15, 30.91], [2.63, -0.02, 30.92], [3.83, 5.81, 31.57], [8.44, 0.75, 31.62], [6.74, 3.86, 31.61], [2.1, 8.9, 31.63], [2.51, 4.64, 32.96], [8.04, 9.67, 33.04], [9.91, 2.09, 32.47], [1.26, 6.11, 32.41], [9.38, 8.26, 32.39], [5.9, 0.99, 32.34], [3.81, 3.27, 32.32], [5.29, 7.16, 32.38], [8.64, 5.55, 32.71], [3.07, 0.53, 32.72], [6.68, 8.42, 32.96], [1.13, 3.39, 32.94], [7.26, 4.35, 33.81], [2.68, 9.35, 33.87], [4.44, 1.74, 33.66], [8.56, 2.88, 33.42], [0.42, 0.71, 33.52], [3.96, 7.9, 33.45], [5.93, 5.78, 33.44], [9.93, 6.8, 33.72], [1.25, 8.13, 34.09], [5.84, 3.08, 33.94], [3.62, 1.5, 46.8], [5.2, 1.1, 44.59], [6.78, 0.69, 42.41], [3.8, 1.68, 40.26], [5.4, 1.24, 37.98], [4.12, 0.15, 35.7], [6.38, 2.18, 46.8], [7.96, 1.77, 44.59], [9.54, 1.36, 42.41], [6.53, 2.31, 40.22], [8.06, 1.82, 38.03], [6.86, 0.73, 35.39], [9.14, 2.85, 46.8], [0.59, 2.45, 44.59], [2.17, 2.04, 42.41], [9.28, 2.96, 40.21], [0.73, 2.54, 37.94], [9.61, 1.47, 35.79], [1.77, 3.52, 46.8], [3.35, 3.12, 44.59], [4.93, 2.71, 42.41], [1.9, 3.64, 40.16], [3.52, 3.3, 37.97], [2.39, 2.24, 35.64], [4.53, 4.19, 46.8], [6.11, 3.79, 44.59], [7.69, 3.38, 42.41], [4.66, 4.34, 40.22], [6.27, 3.97, 38.12], [5.08, 2.93, 35.9], [7.29, 4.87, 46.8], [8.87, 4.46, 44.59], [0.32, 4.06, 42.41], [7.46, 5.03, 40.25], [9.09, 4.62, 38.06], [7.89, 3.5, 36.01], [10.05, 5.54, 46.8], [1.5, 5.14, 44.59], [3.08, 4.73, 42.41], [10.22, 5.68, 40.23], [1.66, 5.24, 37.93], [0.47, 4.21, 35.64], [2.68, 6.21, 46.8], [4.26, 5.81, 44.59], [5.84, 5.4, 42.41], [2.81, 6.32, 40.21], [4.35, 5.94, 37.96], [3.19, 4.88, 35.31], [5.44, 6.88, 46.8], [7.02, 6.48, 44.59], [8.6, 6.07, 42.41], [5.57, 7.01, 40.21], [7.16, 6.63, 38.0], [5.96, 5.57, 35.81], [8.2, 7.56, 46.8], [9.78, 7.15, 44.59], [1.24, 6.75, 42.41], [8.33, 7.7, 40.19], [9.91, 7.29, 38.0], [8.66, 6.13, 35.75], [0.83, 8.23, 46.8], [2.42, 7.83, 44.59], [4.0, 7.42, 42.41], [0.96, 8.35, 40.24], [2.54, 7.96, 38.08], [1.38, 6.79, 35.82], [3.59, 8.9, 46.8], [5.18, 8.5, 44.59], [6.76, 8.09, 42.41], [3.74, 9.04, 40.23], [5.3, 8.63, 37.97], [4.08, 7.61, 35.76], [6.35, 9.58, 46.8], [7.94, 9.17, 44.59], [9.52, 8.76, 42.41], [6.48, 9.7, 40.17], [8.03, 9.28, 37.88], [6.85, 8.22, 35.63], [8.23, 0.16, 46.8], [10.7, 9.85, 44.59], [2.15, 9.44, 42.41], [8.32, 0.26, 40.23], [10.72, 9.91, 38.06], [9.52, 8.83, 35.55], [0.86, 0.83, 46.8], [2.44, 0.43, 44.59], [4.91, 10.11, 42.41], [0.99, 0.95, 40.21], [2.73, 0.68, 38.13], [2.32, 9.8, 36.16]], "largest_force_eV_per_A": 0.07}, "notes_on_the_results": {"warnings": ["Alone, the slab of NbO₂ has states deep in its gap, as a face that isn't fully reconstructed does. Its bare levels, the dipole and the work may therefore be far from a real surface's, and so may the line-up where the crystals hardly bond.", "The Fermi level has reached r²SCAN's own conduction band, whose carriers hold it back, so the barriers are less sure. The edges are read just behind the relaxed atoms."]}, "run_times": ["structure search with the learned potential PET-MAD and D3 (330 atoms): 1,075 s on 16 vCPUs (AMD EPYC).", "r²SCAN+rVV10 potentials and edges of a bulk crystal in our DFT code (48 atoms): 22 s on 16 vCPUs (AMD EPYC).", "HSE06 band edges of a bulk crystal in our DFT code (48 atoms): 22 s on 60 vCPUs (AMD EPYC).", "r²SCAN+rVV10 relaxation of a slab in our DFT code, 6 runs (90 to 330 atoms): 52 to 4,402 s each on 16 vCPUs (Intel Xeon).", "r²SCAN+rVV10 single point of a slab in our DFT code, 3 runs (90 to 330 atoms): 42 to 568 s each on 16 vCPUs (AMD EPYC, Intel Xeon)."]}